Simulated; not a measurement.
{"reaction": "Pt(CH2CHCH2)2 + HCl → PtH(CH2CHCH2)2Cl", "what": "Oxidative addition in the gas: the metal inserts into the Cl–H bond of HCl.", "abbreviations": {"CH2CHCH2": "allyl"}, "about": "One reaction of two uncharged molecules in the gas. The first is a precursor for atomic layer or chemical vapour deposition, a fragment of one or the product of its earlier exchanges, and the other a co-reactant, etchant, by-product or radical that it may meet. Such reactions run where doses overlap, and are only analogues of those on a surface. The reaction was listed by rule, so the same pair may react faster in another way, and its molecules may never have been made. Each is taken as a monomer, though some, such as BH3 and many of Al's, dimerise. Formulas show which atoms are joined, and no multiple bonds.", "method": {"program": "PySCF 2.15.1, in Gaussian basis sets with density fitting. Elements beyond Kr have scalar-relativistic core potentials, and lighter ones no relativity.", "search": "The learned potential OrbMol-v2 searched each molecule's shapes, conformers and spins. It sought the path from random guesses with the bonds half made, and by drawing the free molecules together, and followed each saddle down on both sides. Isomers of one complex are taken to interconvert freely.", "structures": "The lowest few forms of each molecule and the lowest path's saddles were relaxed in ωB97X-D3(BJ), in def2-TZVP with def2-SVP on C and H. So were that path's intermediates, and the reactants' complex and the deepest one where the potential binds them by over 34 kJ/mol, in one whole spin. That functional also gave the harmonic vibrations (by finite differences), the dipoles, the Mayer bond orders and the Hirshfeld charges, whose free atoms are spherical, spin-restricted Hartree–Fock ones.", "energies": "Single points on those structures in def2-TZVPD, with no counterpoise correction. ωB97M-V is the main method, and each molecule has the spin that is lowest in it. Open shells are unrestricted, and so is a singlet saddle, pair's complex or molecule with a partly filled d shell, where ωB97X-D3(BJ) finds that lower. Those states were tested for stability only in that functional, from which the others start. The d⁰ molecules of Cr, Ru and Os were tested too, unless a doubt says otherwise, but are taken as open shells only where all four functionals prefer that by 8 kJ/mol or more, since exact exchange favours it. Other singlet molecules are restricted and untested. r²SCAN has no exact exchange, and usually puts barriers too low. Spin–orbit coupling is left out, but for the levels of free O, OH and halogen atoms, which are from separate first-order PBE0 runs in our DFT code.", "CCSD(T)": "On restricted Hartree–Fock orbitals with a frozen core, in def2-TZVPP, plus MP2's change on going to def2-QZVPP. It isn't extrapolated to a complete basis. Transition metals' outer s and p shells, and the d shells of Ga to Br and In to I, are correlated in these valence bases with no counterpoise correction, which overbinds their saddles and complexes (by up to 26 kJ/mol, or 39%, in a few tests in MP2).", "thermal_terms": "Ideal gases at 1 bar, of rigid rotors with unscaled harmonic vibrations, each in one conformer. The entropy of modes under about 100 cm⁻¹ is damped by Grimme's formula. All the methods share these terms.", "rates": "Transition-state theory from the free reactants over each saddle, with Eckart's tunnelling. That is in series with their meeting, as hard spheres 5 Å across, and with the products' parting, by detailed balance with such a meeting (or for a single product, with its falling apart at kT/h). They're forward rates, in the limit of high pressure, with any complex in a steady state. An error of 10 kJ/mol changes one eightfold at 300 °C. The shared entropies' error can be tenfold too, and isn't in the spread."}, "known_errors": ["Against measurements on small molecules, ωB97M-V missed three of our five marks. Its reaction enthalpies are off by 7 kJ/mol on average (8%) in 27 cases with no transition metal, which passed, and by 20 (24%) in 14 with one, which missed. Its 16 rates of abstraction are off threefold on average, which passed. Its 12 other rates are off twentyfold, and their changes between like cases by 106%, which missed. The worst are its only two of transition metals: Ti(NMe2)4 with NH3 is ten million times too slow, for no known reason, and Fe(CO)4 with H2, which changes spin, 20,000 times too fast. Its 20 activation energies are off by 7 kJ/mol (42%), which missed. In that order CCSD(T), which lacks that Ti case, is off by 6%, 16%, elevenfold, eightfold and 21%. Four more cases have no calculated rate. Nearly all the rates are of silanes and germanes, and none is of Mo, W, Ru, Rh or Ir, nor of an exchange between centres, a silylation, an addition to an oxo or a transfer of O.", "In 47 random cases with a rate, most of them small, a separate search from other random starts gave one over ten times higher in 1 (2%), by 300,000 times, and over ten times lower in 2.", "DFT refines only the potential's lowest saddle for a stage, unless that fails. "], "molecules": {"Pt(CH2CHCH2)2": {"spin": "singlet", "charges_e": ["Pt +0.27"], "dipole_D": 0.32, "symmetry_number": 2}, "HCl": {"spin": "singlet", "reacting_bonds": ["Cl–H 1.28 Å, order 0.99"], "charges_e": ["Cl -0.13"], "dipole_D": 1.26, "symmetry_number": 1}, "PtH(CH2CHCH2)2Cl": {"search": "This form is from a further search, which started from a like molecule's form. It's 6 kJ/mol under the first search's in ωB97M-V, from which the path was sought.", "spin": "singlet", "reacting_bonds": ["Pt–Cl 2.44 Å, order 0.62", "Pt–H 1.55 Å, order 0.85"], "charges_e": ["Pt +0.46"], "dipole_D": 4.74, "symmetry_number": 1}}, "the_parted_bond_in_the_product": "Cl–H 3.98 Å, order 0.10", "reaction_enthalpy_at_298_K_kJ_mol": {"ωB97M-V": 13.3, "PW6B95-D3(BJ)": 13.7, "PBE0-D3(BJ)": 6.6, "r²SCAN-D4": -6.5, "CCSD(T)": 5.9, "range": "20.2 kJ/mol, 220% of their mean size", "signs": "differ"}, "of_which_zero_point_kJ_mol": 14.8, "reaction_entropy_at_298_K_J_mol_K": -144.3, "ωB97M-V_reaction_free_energy_at_1_bar_kJ_mol": {"100 °C": 67.4, "200 °C": 82.3, "300 °C": 97.2, "400 °C": 112.1}, "paths": [{"whole_spin": "singlet", "tries": 184, "path": "The lowest found. A lower one may exist.", "stages": [{"saddle_between": "the reactants' complex and the product, by descents on the potential, whose saddle is like this one", "imaginary_mode_cm-1": "675i", "enthalpy_over_the_free_reactants_at_298_K_kJ_mol": {"ωB97M-V": 90.7, "PBE0-D3(BJ)": 79.6, "r²SCAN-D4": 63.8, "CCSD(T)": 87.0, "range": "26.9 kJ/mol, 34% of their mean size", "signs": "agree"}, "of_which_zero_point_kJ_mol": 2.9, "entropy_at_298_K_J_mol_K": -130.3, "parting": ["Cl–H 1.83 Å, order 0.30"], "forming": ["Pt–Cl 2.59 Å, order 0.45", "Pt–H 1.59 Å, order 0.59"], "charge_on_the_first_reactants_atoms_e": 0.33, "structure_Å": "Pt 0.00 0.00 0.00; C 1.70 0.41 -1.26; H 1.85 -0.19 -2.16; H 2.57 0.50 -0.60; C 0.75 1.49 -1.32; H 0.13 1.63 -2.21; C 0.42 2.15 -0.12; H -0.42 2.85 -0.11; H 1.20 2.33 0.63; C -0.56 -0.18 2.18; H -1.63 -0.35 2.06; H -0.26 0.59 2.90; C 0.36 -1.17 1.81; H 1.39 -1.14 2.17; C 0.02 -2.02 0.70; H -1.01 -2.38 0.61; H 0.79 -2.71 0.33; Cl -2.44 -0.12 -0.86; H -0.74 -0.68 -1.24"}]}], "rates": {"°C": [100, 200, 300, 400], "log10_rate_constant_cm3_per_molecule_and_s": {"ωB97M-V": [-25.8, -23.1, -21.3, -20.0], "PBE0-D3(BJ)": [-24.3, -21.9, -20.2, -19.1], "r²SCAN-D4": [-22.1, -20.1, -18.8, -17.9], "CCSD(T)": [-25.3, -22.7, -20.9, -19.7], "range": [3.7, 3.0, 2.5, 2.1]}, "ωB97M-V_log10_chance_per_collision": [-16.4, -13.7, -11.9, -10.7], "ωB97M-V_limited_at_300_°C_by": "a saddle", "ωB97M-V_tunnelling_factor_at_the_highest_saddle": [1.4, 1.2, 1.1, 1.1]}, "doubts": ["A single product has to lose its energy in collisions, so at a reactor's low pressure the rate can be far lower, or the product may fall apart in another way.", "Some of these results are doubtful; see the notes after them."], "notes_on_the_results": {"doubts": ["In ωB97X-D3(BJ) PtH(CH2CHCH2)2Cl has a singlet form at least 76 kJ/mol lower, in which a new C–H bond has formed and a ligand has left the Pt, so it may not last.", "The singlet saddle didn't converge in PW6B95-D3(BJ).", "The product's values are for its lowest isomer, whose new ligands are 179° apart. The path may end in a higher isomer that has them side by side, and no way between the two was sought."]}, "run_times": ["search over shapes, conformers and spins, with the learned potential OrbMol-v2, 3 runs (2 to 19 atoms): 10 to 144 s each on 4 vCPUs (AMD EPYC).", "ωB97X-D3(BJ) relaxations and vibrations, and single points in four functionals, in PySCF, 2 runs (17 to 19 atoms): 759 to 1,812 s each on 8 vCPUs (AMD EPYC).", "ωB97X-D3(BJ) relaxations and vibrations, and single points in four functionals, in PySCF (2 atoms): 8 s on 4 vCPUs (AMD EPYC).", "search for a reaction's path, with the learned potential OrbMol-v2, 2 runs (19 atoms): 483 to 653 s each on 16 vCPUs (AMD EPYC, Intel Xeon).", "ωB97X-D3(BJ) saddle search and vibrations, and single points in four functionals, in PySCF (19 atoms): 3,014 s on 8 vCPUs (AMD EPYC).", "CCSD(T) in a triple-zeta basis, and MP2 in that and a quadruple-zeta one, in PySCF, 3 runs (17 to 19 atoms): 2,247 to 5,239 s each on 32 vCPUs (AMD EPYC, Intel Xeon).", "CCSD(T) in a triple-zeta basis, and MP2 in that and a quadruple-zeta one, in PySCF (2 atoms): 4 s on 4 vCPUs (AMD EPYC).", "ωB97X-D3(BJ) relaxations and vibrations, and single points in four functionals, in PySCF (19 atoms): 1,016 s on 16 vCPUs (AMD EPYC)."]}